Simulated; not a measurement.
{"formula": "TlAl3S5", "space_group": "C2/m", "property": "band gap", "method": {"name": "HSE06, without phonons or spin–orbit coupling, but for the values that name the coupling", "program": "dft", "known_error": "In our tests on 56 compounds of Tl, Pb or Bi, HSE06 without spin–orbit coupling missed the measured gap by 0.5 eV on average, and was usually too wide."}, "notes": ["HSE06's band edges were sought on its k-mesh, at points where the ground state's bands lie at or near their edges, and where its own levels pointed to a narrower gap. So a place that symmetry doesn't fix is usually taken from those bands, and is only rough.", "The change that spin–orbit coupling makes to the gap is from HSE06 made self-consistent with it.", "In our tests on 16 gaps under 4 eV, HSE06 with the coupling was 0.2 eV narrower than measured on average, and it can be 1 eV narrower in an ionic crystal.", "Coordinates of k are in the reciprocal axes of the conventional cell."], "values": {"band_gap_eV": 2.67, "gap_type": "indirect", "valence_top_at": "zone-boundary point k = (0, 0, 0.5)", "conduction_bottom_at": "near k = (0.02, 0.47, 0.11)", "least_direct_gap_eV": 3.2, "least_direct_gap_at": "zone-boundary point k = (0, 0, 0.5)", "band_gap_with_spin_orbit_eV": 2.45, "least_direct_gap_with_spin_orbit_eV": 3.13}, "structure": {"cell": {"a": 19.586, "b": 3.529, "c": 11.992, "beta": 121.58}, "sites": [["Tl", "4i", 0.2376, 0, 0.3201], ["Al", "2a", 0, 0, 0], ["Al", "2c", 0, 0, 0.5], ["Al", "4i", 0.3341, 0, 0.1031], ["Al", "4i", 0.4723, 0, 0.7122], ["S", "4i", 0.079, 0, 0.8978], ["S", "4i", 0.0972, 0, 0.4278], ["S", "4i", 0.241, 0, 0.8753], ["S", "4i", 0.4217, 0, 0.8475], ["S", "4i", 0.4299, 0, 0.3465]], "relaxed_in": "r²SCAN", "starting_structure": "a guess, made by putting other elements into another crystal's structure, and relaxing or resizing it with learned potentials"}, "ground_state": {"method": "r²SCAN", "program": "dft", "energy_above_hull_meV_per_atom": 42, "band_gap_eV": 2.3, "band_gap_with_spin_orbit_eV": 2.07, "magnetic_order": "none"}, "run_times": {"this_property": ["HSE06 single point with band energies, 2 runs (18 atoms): 15 s (15 k-points, bands at 3 k-points) and 21 s (48 k-points, bands at 6 k-points) on 16 vCPUs (Intel Xeon).", "HSE06+SOC single point with band energies (18 atoms, 15 k-points, bands at 3 k-points): 1.8 min on 16 vCPUs (Intel Xeon).", "Together these used 38 vCPU-minutes."]}}